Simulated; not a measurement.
{"reaction": "Mo(CO)5 + CH3OH → MoH(CH3O)(CO)5", "what": "Oxidative addition in the gas: the metal inserts into the O–H bond of CH3OH.", "about": "One reaction of two uncharged molecules in the gas. The first is a precursor for atomic layer or chemical vapour deposition, a fragment of one or the product of its earlier exchanges, and the other a co-reactant, etchant, by-product or radical that it may meet. Such reactions run where doses overlap, and are only analogues of those on a surface. The reaction was listed by rule, so the same pair may react faster in another way, and its molecules may never have been made. Each is taken as a monomer, though some, such as BH3 and many of Al's, dimerise. Formulas show which atoms are joined, and no multiple bonds.", "method": {"program": "PySCF 2.15.1, in Gaussian basis sets with density fitting. Elements beyond Kr have scalar-relativistic core potentials, and lighter ones no relativity.", "search": "The learned potential OrbMol-v2 searched each molecule's shapes, conformers and spins. It sought the path from random guesses with the bonds half made, and by drawing the free molecules together, and followed each saddle down on both sides. Isomers of one complex are taken to interconvert freely.", "structures": "The lowest few forms of each molecule and the lowest path's saddles were relaxed in ωB97X-D3(BJ), in def2-TZVP with def2-SVP on C and H. So were that path's intermediates, and the reactants' complex and the deepest one where the potential binds them by over 34 kJ/mol, in one whole spin. That functional also gave the harmonic vibrations (by finite differences), the dipoles, the Mayer bond orders and the Hirshfeld charges, whose free atoms are spherical, spin-restricted Hartree–Fock ones.", "energies": "Single points on those structures in def2-TZVPD, with no counterpoise correction. ωB97M-V is the main method, and each molecule has the spin that is lowest in it. Open shells are unrestricted, and so is a singlet saddle, pair's complex or molecule with a partly filled d shell, where ωB97X-D3(BJ) finds that lower. Those states were tested for stability only in that functional, from which the others start. The d⁰ molecules of Cr, Ru and Os were tested too, unless a doubt says otherwise, but are taken as open shells only where all four functionals prefer that by 8 kJ/mol or more, since exact exchange favours it. Other singlet molecules are restricted and untested. r²SCAN has no exact exchange, and usually puts barriers too low. Spin–orbit coupling is left out, but for the levels of free O, OH and halogen atoms, which are from separate first-order PBE0 runs in our DFT code.", "thermal_terms": "Ideal gases at 1 bar, of rigid rotors with unscaled harmonic vibrations, each in one conformer. The entropy of modes under about 100 cm⁻¹ is damped by Grimme's formula. All the methods share these terms.", "rates": "Transition-state theory from the free reactants over each saddle, with Eckart's tunnelling. That is in series with their meeting, as hard spheres 5 Å across, and with the products' parting, by detailed balance with such a meeting (or for a single product, with its falling apart at kT/h). They're forward rates, in the limit of high pressure, with any complex in a steady state. An error of 10 kJ/mol changes one eightfold at 300 °C. The shared entropies' error can be tenfold too, and isn't in the spread."}, "known_errors": ["Against measurements on small molecules, ωB97M-V missed three of our five marks. Its reaction enthalpies are off by 7 kJ/mol on average (8%) in 27 cases with no transition metal, which passed, and by 20 (24%) in 14 with one, which missed. Its 16 rates of abstraction are off threefold on average, which passed. Its 12 other rates are off twentyfold, and their changes between like cases by 106%, which missed. The worst are its only two of transition metals: Ti(NMe2)4 with NH3 is ten million times too slow, for no known reason, and Fe(CO)4 with H2, which changes spin, 20,000 times too fast. Its 20 activation energies are off by 7 kJ/mol (42%), which missed. In that order CCSD(T), which lacks that Ti case, is off by 6%, 16%, elevenfold, eightfold and 21%. Four more cases have no calculated rate. Nearly all the rates are of silanes and germanes, and none is of Mo, W, Ru, Rh or Ir, nor of an exchange between centres, a silylation, an addition to an oxo or a transfer of O.", "In 47 random cases with a rate, most of them small, a separate search from other random starts gave one over ten times higher in 1 (2%), by 300,000 times, and over ten times lower in 2.", "DFT refines only the potential's lowest saddle for a stage, unless that fails. "], "molecules": {"Mo(CO)5": {"spin": "singlet", "charges_e": ["Mo +0.27"], "dipole_D": 2.78, "symmetry_number": 4}, "CH3OH": {"spin": "singlet", "reacting_bonds": ["O–H 0.96 Å, order 0.98"], "charges_e": ["O -0.26"], "dipole_D": 1.78, "symmetry_number": 1}, "MoH(CH3O)(CO)5": {"spin": "singlet", "reacting_bonds": ["Mo–O 2.05 Å, order 0.80", "Mo–H 1.73 Å, order 0.68"], "charges_e": ["Mo +0.32"], "dipole_D": 0.76, "symmetry_number": 1}}, "the_parted_bond_in_the_product": "O–H 3.63 Å, order 0.02", "reaction_enthalpy_at_298_K_kJ_mol": {"ωB97M-V": 6.5, "PW6B95-D3(BJ)": 28.4, "PBE0-D3(BJ)": 29.4, "r²SCAN-D4": 16.8, "range": "22.9 kJ/mol, 113% of their mean size", "signs": "agree"}, "of_which_zero_point_kJ_mol": -7.6, "reaction_entropy_at_298_K_J_mol_K": -148.2, "ωB97M-V_reaction_free_energy_at_1_bar_kJ_mol": {"100 °C": 62.3, "200 °C": 77.5, "300 °C": 92.6, "400 °C": 107.4}, "paths": [{"whole_spin": "singlet", "tries": 192, "path": "The lowest found. A lower one may exist.", "stages": [{"saddle_between": "the reactants' complex and the product, by descents on the potential, whose saddle is like this one", "imaginary_mode_cm-1": "1119i", "enthalpy_over_the_free_reactants_at_298_K_kJ_mol": {"ωB97M-V": 93.3, "PW6B95-D3(BJ)": 105.1, "PBE0-D3(BJ)": 102.5, "r²SCAN-D4": 84.8, "range": "20.3 kJ/mol, 21% of their mean size", "signs": "agree"}, "of_which_zero_point_kJ_mol": -10.7, "entropy_at_298_K_J_mol_K": -151.3, "parting": ["O–H 1.61 Å, order 0.19"], "forming": ["Mo–O 2.16 Å, order 0.56", "Mo–H 1.70 Å, order 0.53"], "other_bonds_between_the_two": ["C–H 1.70 Å, order 0.20"], "charge_on_the_first_reactants_atoms_e": 0.23, "structure_Å": "Mo 0.00 0.00 0.00; C -1.66 -0.62 -1.02; O -2.59 -0.98 -1.57; C 0.03 -1.86 0.66; O 0.04 -2.95 1.04; C -0.26 1.98 -0.87; O -0.37 3.02 -1.30; C 1.28 -0.56 -1.54; O 1.98 -0.90 -2.37; C -1.17 0.51 1.61; O -1.84 0.76 2.49; C 1.71 1.64 2.00; H 2.72 1.96 2.30; H 1.11 2.55 1.80; H 1.24 1.13 2.87; O 1.80 0.81 0.87; H 1.14 -0.65 1.08"}], "lowest_complexes_found": [{"what": "the reactants' complex", "enthalpy_over_the_free_reactants_at_298_K_kJ_mol": {"ωB97M-V": -86.7, "PW6B95-D3(BJ)": -84.6, "PBE0-D3(BJ)": -86.1, "r²SCAN-D4": -92.0, "range": "7.4 kJ/mol, 8% of their mean size", "signs": "agree"}, "entropy_at_298_K_J_mol_K": -142.2, "parting": ["O–H 0.96 Å, order 0.95"], "forming": ["Mo–O 2.33 Å, order 0.21", "Mo–H 2.84 Å, order 0.00"], "charge_on_the_first_reactants_atoms_e": -0.19}]}], "rates": {"°C": [100, 200, 300, 400], "log10_rate_constant_cm3_per_molecule_and_s": {"ωB97M-V": [-27.0, -24.3, -22.4, -21.1], "PW6B95-D3(BJ)": [-28.7, -25.6, -23.5, -22.0], "PBE0-D3(BJ)": [-28.3, -25.3, -23.3, -21.8], "r²SCAN-D4": [-25.9, -23.4, -21.7, -20.4], "range": [2.8, 2.2, 1.8, 1.6]}, "ωB97M-V_log10_chance_per_collision": [-17.7, -15.0, -13.2, -11.9], "ωB97M-V_limited_at_300_°C_by": "a saddle", "ωB97M-V_tunnelling_factor_at_the_highest_saddle": [2.5, 1.7, 1.4, 1.3]}, "doubts": ["A single product has to lose its energy in collisions, so at a reactor's low pressure the rate can be far lower, or the product may fall apart in another way.", "Some of these results are doubtful; see the notes after them."], "notes_on_the_results": {"doubts": ["The product's values are for its lowest isomer, whose new ligands are 148° apart. The path may end in a higher isomer that has them side by side, and no way between the two was sought."]}, "run_times": ["search over shapes, conformers and spins, with the learned potential OrbMol-v2, 3 runs (6 to 17 atoms): 12 to 113 s each on 4 vCPUs (AMD EPYC).", "ωB97X-D3(BJ) relaxations and vibrations, and single points in four functionals, in PySCF (11 atoms): 1,636 s on 8 vCPUs (AMD EPYC).", "ωB97X-D3(BJ) relaxations and vibrations, and single points in four functionals, in PySCF (6 atoms): 31 s on 4 vCPUs (AMD EPYC).", "ωB97X-D3(BJ) relaxations and vibrations, and single points in four functionals, in PySCF (17 atoms): 3,176 s on 16 vCPUs (Intel Xeon).", "search for a reaction's path, with the learned potential OrbMol-v2, 3 runs (17 atoms): 284 to 472 s each on 16 vCPUs (AMD EPYC, Intel Xeon).", "ωB97X-D3(BJ) saddle search and vibrations, and single points in four functionals, in PySCF (17 atoms): 1,480 s on 16 vCPUs (AMD EPYC).", "ωB97X-D3(BJ) relaxation of a complex, its vibrations, and single points in four functionals, in PySCF (17 atoms): 2,994 s on 16 vCPUs (AMD EPYC)."]}